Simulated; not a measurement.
{"series": "Thermal ALD from W((CH3)3CN)2(N(CH3)2)2 and SiH4", "what_changes": "the film or its face", "about": "These values are gathered from the members' own records, and the series may have further members that aren't given here. A pair of members is compared in the methods that have both. The methods disagree on it if two put it in opposite orders, each by more than any stated margin, and it's otherwise too close to tell if one is within that margin. Signs are counted likewise. A percentage is null where the mean size is within the margin. Agreement between methods doesn't show that they're right.", "quantities": [{"quantity": "the lowest temperature at which one dose of the precursor by itself leaves a C atom a nm² in broken ligands, in K", "methods_and_checks": ["Our own mean-field simulations of thermal ALD on one face of the film, every 25 °C from 50 to 650 °C, with rate constants from plane-wave DFT: rev-vdW-DF2's structures and vibrations, and each functional's single points. Doses are 10 Pa of the precursor for 2 s and 100 Pa of each co-reactant for 10 s. optB88-vdW is close kin to rev-vdW-DF2, and RPBE has no dispersion, which can give a molecule a false barrier to landing. The model has only the film's own surface and buries free carbon only where a quantity says so, so it can miss the decomposition that ends a real window. It assumes that by-products never return, so that an uphill cycle can run, that a dose of Si or B limits itself, and that just one layer of a compound film can react in a cycle, and mixes freely. It also assumes that H and a co-reactant's own species don't crowd the precursor's, though in DFT's layers they do. Many windows rest on that, so a note gives rev-vdW-DF2's value with shared crowding where it differs. Each cycle has its own list of steps, whose choice can change a carbon-bearing precursor's growth hundreds of times, and decide whether there is any. A full layer can jam, since a step's products need their whole size in it, which can give a false lack of growth. Growth can be very sensitive to those sizes: making one residue 7% smaller cut one cycle's a hundredfold, and giving fragments that differ only in H their own sizes, in place of one, moved some onsets by over 200 K, in several functionals alike. Growth counts as the film's where it's near its composition, the precursor doesn't go on depositing with its residues, and no one foreign solid stays favoured, with over one atom a nm² of its foreign elements on the face, through all the doses (in unlimited growth, the precursor's) of the last cycle, or of most of the last ones where they swing. One usually is after some dose, so a real film may be impure. Growth doesn't count as self-limited where a longer dose of the precursor, or of a co-reactant with Al or Zn, was found to raise the deposit steeply, to several layers. All four functionals put every checked deposition from a halide, a carbonyl or RuO4 too far uphill, by about half of its enthalpy's mean size, so a lack of growth, or etching, may be false even where they agree. This model missed our pass mark against published processes (70% of each outcome right, and temperatures within 50 K, better than guessing their median and 75% in order). So did an earlier version, whose cases guided its changes. It ran at its own doses, on flat faces, and is fitted to no case, but wasn't built blind to any. Growth counted, self-limited or not, at any temperature that the paper tried, unless one foreign solid stayed favoured. The figures are rev-vdW-DF2's. Its new cases are too few for a pass. Of 6 processes that grew the metal, it grew it in 3, but all of those are just old cases with one more dose. In 6 that grew an oxide or a nitride, it grew no metal, but nothing else either. For 7 precursors, its temperatures of decomposition were a mean 219 K from the published ones (42% of the absolute temperature; +162 K with its sign), or 120 K (23%; +40 K) if their carbon can become graphite, against 85 K for guessing their median. Many of the published ones are only upper bounds, and one is disputed. On the old cases, which are no test of the changes, it grew the metal in 19 of the 24 that did (RPBE in 4, and rev-vdW-DF2 in 2 if every adsorbate crowds every other), and wrongly in 3 of the 11 that didn't. It was off by 78 K (16%; +58 K) in 18 lowest reported temperatures of growth, against 47 K for guessing, and by 267 K (50%; +255 K) in 8 of decomposition, or 126 K (24%; +37 K) with graphite, against 86 K. Temperatures outside 50 to 650 °C count as those ends, and without graphite 9 of the 15 precursors didn't decompose below 650 °C. Most of the processes that grew the metal burn the ligands of Ru, Rh or Ir, and none confirms the model's growth from a chloride, or of a silicide or an aluminide. The model also missed our pass mark on published processes for Co, Cu, Ni, Pt, W and four nitrides, with no silicide or aluminide among them. They were listed beforehand, but the model was then changed after runs on closely related cycles, and a few weren't calculated. In rev-vdW-DF2 it grew the metal in 13 of 15 that did (7 if every adsorbate crowds every other, and 4 in RPBE), though two of those were only a Cu precursor's own decomposition. The count stayed at 13 until more of nitrogen's steps were added, which made it 14, but that came after these results had been seen, so the gain is no test. It grew the metal in just 2 of 12 more that had been set aside as poorer tests. It grew a conducting nitride in 2 of 10 that did, and only from 450 °C. Of 28 that gave an oxide, another nitride or nothing, it wrongly grew the conductor in 11 (4 with that crowding), and nothing in 14. With O₂ or O₃ as the only co-reactant, all 12 processes of Co, Cu, Ni and W really gave oxides, but it gave the metal in 7. It was off by a mean 122 K (23% of the absolute temperature; +89 K with its sign) in 11 lowest reported temperatures of growth, most of all on the nitrides, against 79 K for guessing their median. In 11 temperatures of decomposition, many only bounds and none on Cu or Ni, it was off by 264 K (51%; +264 K), or 135 K (26%; +84 K) with graphite, against 66 K. Those figures count as 650 °C the 2 that didn't grow below that, and the 7 that didn't decompose (1 with graphite)."], "members": [{"member": "W(110)", "note": "Perhaps lower in rev-vdW-DF2, r²SCAN+rVV10, optB88-vdW and RPBE. The precursor's carbon has no sink in the model's main runs, so any that stays shuts the face, and limits the growth by assumption. A lack of deposition by the precursor alone, or a window's upper end, is therefore no sign that it's stable. In the other limit, if its carbon can also become graphite with no barrier, which may be too easy, the precursor alone first goes on depositing at 450 °C in rev-vdW-DF2. Only bare C atoms and chains become graphite, so any other fragments can jam the face, and delay that by over 100 K.", "rev-vdW-DF2": 323.0, "r²SCAN+rVV10": 323.0, "optB88-vdW": 323.0, "RPBE": 323.0}, {"member": "tetragonal WSi₂(112)", "note": "None up to 923 K in RPBE. Perhaps lower in optB88-vdW. With shared crowding, 473 K. Any metal from the precursor by itself grows at this compound face's rates, though it would soon cover the face, so such growth may be false. The precursor's carbon has no sink in the model's main runs, so any that stays shuts the face, and limits the growth by assumption. A lack of deposition by the precursor alone, or a window's upper end, is therefore no sign that it's stable. In the other limit, if its carbon can also become graphite with no barrier, which may be too easy, the precursor alone first goes on depositing at 600 °C in rev-vdW-DF2. Only bare C atoms and chains become graphite, so any other fragments can jam the face, and delay that by over 100 K. Near or below the simulated amounts of N*, DFT's layers rebuild the face or react, so their saturation is unsure, and a real face may go on reacting.", "rev-vdW-DF2": 498.0, "r²SCAN+rVV10": 423.0, "optB88-vdW": 323.0}], "agreement": {"margin": 25.0, "all methods but RPBE": {"on_each_member's_sign": {"agree": 2, "disagree": 0}, "on_each_pair's_order": {"agree": 0, "disagree": 0, "too_close_to_tell": 1}}, "all methods": {"on_each_member's_sign": {"agree": 2, "disagree": 0}, "on_each_pair's_order": {"agree": 0, "disagree": 0, "too_close_to_tell": 1}}, "r²SCAN+rVV10 against rev-vdW-DF2": {"on_each_member's_sign": {"agree": 2, "disagree": 0}, "on_each_pair's_order": {"agree": 1, "disagree": 0}, "mean_difference": -37.5, "mean_absolute_difference_as_percent_of_the_mean_size": 9.1, "mean_absolute_difference_in_changes_between_members_as_percent_of_their_mean_size": 42.9}, "optB88-vdW against rev-vdW-DF2": {"on_each_member's_sign": {"agree": 2, "disagree": 0}, "on_each_pair's_order": {"agree": 0, "disagree": 0, "too_close_to_tell": 1}, "mean_difference": -87.5, "mean_absolute_difference_as_percent_of_the_mean_size": 21.3, "mean_absolute_difference_in_changes_between_members_as_percent_of_their_mean_size": 100.0}}}, {"quantity": "the lowest temperature at which the precursor by itself goes on depositing if its carbon can also become graphite with no barrier, in K", "methods_and_checks": ["Our own mean-field simulations of thermal ALD on one face of the film, every 25 °C from 50 to 650 °C, with rate constants from plane-wave DFT: rev-vdW-DF2's structures and vibrations, and each functional's single points. Doses are 10 Pa of the precursor for 2 s and 100 Pa of each co-reactant for 10 s. optB88-vdW is close kin to rev-vdW-DF2, and RPBE has no dispersion, which can give a molecule a false barrier to landing. The model has only the film's own surface and buries free carbon only where a quantity says so, so it can miss the decomposition that ends a real window. It assumes that by-products never return, so that an uphill cycle can run, that a dose of Si or B limits itself, and that just one layer of a compound film can react in a cycle, and mixes freely. It also assumes that H and a co-reactant's own species don't crowd the precursor's, though in DFT's layers they do. Many windows rest on that, so a note gives rev-vdW-DF2's value with shared crowding where it differs. Each cycle has its own list of steps, whose choice can change a carbon-bearing precursor's growth hundreds of times, and decide whether there is any. A full layer can jam, since a step's products need their whole size in it, which can give a false lack of growth. Growth can be very sensitive to those sizes: making one residue 7% smaller cut one cycle's a hundredfold, and giving fragments that differ only in H their own sizes, in place of one, moved some onsets by over 200 K, in several functionals alike. Growth counts as the film's where it's near its composition, the precursor doesn't go on depositing with its residues, and no one foreign solid stays favoured, with over one atom a nm² of its foreign elements on the face, through all the doses (in unlimited growth, the precursor's) of the last cycle, or of most of the last ones where they swing. One usually is after some dose, so a real film may be impure. Growth doesn't count as self-limited where a longer dose of the precursor, or of a co-reactant with Al or Zn, was found to raise the deposit steeply, to several layers. All four functionals put every checked deposition from a halide, a carbonyl or RuO4 too far uphill, by about half of its enthalpy's mean size, so a lack of growth, or etching, may be false even where they agree. This model missed our pass mark against published processes (70% of each outcome right, and temperatures within 50 K, better than guessing their median and 75% in order). So did an earlier version, whose cases guided its changes. It ran at its own doses, on flat faces, and is fitted to no case, but wasn't built blind to any. Growth counted, self-limited or not, at any temperature that the paper tried, unless one foreign solid stayed favoured. The figures are rev-vdW-DF2's. Its new cases are too few for a pass. Of 6 processes that grew the metal, it grew it in 3, but all of those are just old cases with one more dose. In 6 that grew an oxide or a nitride, it grew no metal, but nothing else either. For 7 precursors, its temperatures of decomposition were a mean 219 K from the published ones (42% of the absolute temperature; +162 K with its sign), or 120 K (23%; +40 K) if their carbon can become graphite, against 85 K for guessing their median. Many of the published ones are only upper bounds, and one is disputed. On the old cases, which are no test of the changes, it grew the metal in 19 of the 24 that did (RPBE in 4, and rev-vdW-DF2 in 2 if every adsorbate crowds every other), and wrongly in 3 of the 11 that didn't. It was off by 78 K (16%; +58 K) in 18 lowest reported temperatures of growth, against 47 K for guessing, and by 267 K (50%; +255 K) in 8 of decomposition, or 126 K (24%; +37 K) with graphite, against 86 K. Temperatures outside 50 to 650 °C count as those ends, and without graphite 9 of the 15 precursors didn't decompose below 650 °C. Most of the processes that grew the metal burn the ligands of Ru, Rh or Ir, and none confirms the model's growth from a chloride, or of a silicide or an aluminide. The model also missed our pass mark on published processes for Co, Cu, Ni, Pt, W and four nitrides, with no silicide or aluminide among them. They were listed beforehand, but the model was then changed after runs on closely related cycles, and a few weren't calculated. In rev-vdW-DF2 it grew the metal in 13 of 15 that did (7 if every adsorbate crowds every other, and 4 in RPBE), though two of those were only a Cu precursor's own decomposition. The count stayed at 13 until more of nitrogen's steps were added, which made it 14, but that came after these results had been seen, so the gain is no test. It grew the metal in just 2 of 12 more that had been set aside as poorer tests. It grew a conducting nitride in 2 of 10 that did, and only from 450 °C. Of 28 that gave an oxide, another nitride or nothing, it wrongly grew the conductor in 11 (4 with that crowding), and nothing in 14. With O₂ or O₃ as the only co-reactant, all 12 processes of Co, Cu, Ni and W really gave oxides, but it gave the metal in 7. It was off by a mean 122 K (23% of the absolute temperature; +89 K with its sign) in 11 lowest reported temperatures of growth, most of all on the nitrides, against 79 K for guessing their median. In 11 temperatures of decomposition, many only bounds and none on Cu or Ni, it was off by 264 K (51%; +264 K), or 135 K (26%; +84 K) with graphite, against 66 K. Those figures count as 650 °C the 2 that didn't grow below that, and the 7 that didn't decompose (1 with graphite)."], "members": [{"member": "W(110)", "note": "No temperature can be given in RPBE. The precursor's carbon has no sink in the model's main runs, so any that stays shuts the face, and limits the growth by assumption. A lack of deposition by the precursor alone, or a window's upper end, is therefore no sign that it's stable. In the other limit, if its carbon can also become graphite with no barrier, which may be too easy, the precursor alone first goes on depositing at 450 °C in rev-vdW-DF2. Only bare C atoms and chains become graphite, so any other fragments can jam the face, and delay that by over 100 K.", "rev-vdW-DF2": 723.0, "r²SCAN+rVV10": 798.0, "optB88-vdW": 723.0}, {"member": "tetragonal WSi₂(112)", "note": "No temperature can be given in RPBE. Any metal from the precursor by itself grows at this compound face's rates, though it would soon cover the face, so such growth may be false. The precursor's carbon has no sink in the model's main runs, so any that stays shuts the face, and limits the growth by assumption. A lack of deposition by the precursor alone, or a window's upper end, is therefore no sign that it's stable. In the other limit, if its carbon can also become graphite with no barrier, which may be too easy, the precursor alone first goes on depositing at 600 °C in rev-vdW-DF2. Only bare C atoms and chains become graphite, so any other fragments can jam the face, and delay that by over 100 K. Near or below the simulated amounts of N*, DFT's layers rebuild the face or react, so their saturation is unsure, and a real face may go on reacting.", "rev-vdW-DF2": 873.0, "r²SCAN+rVV10": 873.0, "optB88-vdW": 873.0}], "agreement": {"margin": 25.0, "all methods": {"on_each_member's_sign": {"agree": 2, "disagree": 0}, "on_each_pair's_order": {"agree": 1, "disagree": 0}}, "r²SCAN+rVV10 against rev-vdW-DF2": {"on_each_member's_sign": {"agree": 2, "disagree": 0}, "on_each_pair's_order": {"agree": 1, "disagree": 0}, "mean_difference": 37.5, "mean_absolute_difference_as_percent_of_the_mean_size": 4.7, "mean_absolute_difference_in_changes_between_members_as_percent_of_their_mean_size": 50.0}, "optB88-vdW against rev-vdW-DF2": {"on_each_member's_sign": {"agree": 2, "disagree": 0}, "on_each_pair's_order": {"agree": 1, "disagree": 0}, "mean_difference": 0.0, "mean_absolute_difference_as_percent_of_the_mean_size": 0.0, "mean_absolute_difference_in_changes_between_members_as_percent_of_their_mean_size": 0.0}}}, {"quantity": "the width of the film's window of self-limited growth up to 400 °C, in K (25 for each temperature in it)", "methods_and_checks": ["Our own mean-field simulations of thermal ALD on one face of the film, every 25 °C from 50 to 650 °C, with rate constants from plane-wave DFT: rev-vdW-DF2's structures and vibrations, and each functional's single points. Doses are 10 Pa of the precursor for 2 s and 100 Pa of each co-reactant for 10 s. optB88-vdW is close kin to rev-vdW-DF2, and RPBE has no dispersion, which can give a molecule a false barrier to landing. The model has only the film's own surface and buries free carbon only where a quantity says so, so it can miss the decomposition that ends a real window. It assumes that by-products never return, so that an uphill cycle can run, that a dose of Si or B limits itself, and that just one layer of a compound film can react in a cycle, and mixes freely. It also assumes that H and a co-reactant's own species don't crowd the precursor's, though in DFT's layers they do. Many windows rest on that, so a note gives rev-vdW-DF2's value with shared crowding where it differs. Each cycle has its own list of steps, whose choice can change a carbon-bearing precursor's growth hundreds of times, and decide whether there is any. A full layer can jam, since a step's products need their whole size in it, which can give a false lack of growth. Growth can be very sensitive to those sizes: making one residue 7% smaller cut one cycle's a hundredfold, and giving fragments that differ only in H their own sizes, in place of one, moved some onsets by over 200 K, in several functionals alike. Growth counts as the film's where it's near its composition, the precursor doesn't go on depositing with its residues, and no one foreign solid stays favoured, with over one atom a nm² of its foreign elements on the face, through all the doses (in unlimited growth, the precursor's) of the last cycle, or of most of the last ones where they swing. One usually is after some dose, so a real film may be impure. Growth doesn't count as self-limited where a longer dose of the precursor, or of a co-reactant with Al or Zn, was found to raise the deposit steeply, to several layers. All four functionals put every checked deposition from a halide, a carbonyl or RuO4 too far uphill, by about half of its enthalpy's mean size, so a lack of growth, or etching, may be false even where they agree. This model missed our pass mark against published processes (70% of each outcome right, and temperatures within 50 K, better than guessing their median and 75% in order). So did an earlier version, whose cases guided its changes. It ran at its own doses, on flat faces, and is fitted to no case, but wasn't built blind to any. Growth counted, self-limited or not, at any temperature that the paper tried, unless one foreign solid stayed favoured. The figures are rev-vdW-DF2's. Its new cases are too few for a pass. Of 6 processes that grew the metal, it grew it in 3, but all of those are just old cases with one more dose. In 6 that grew an oxide or a nitride, it grew no metal, but nothing else either. For 7 precursors, its temperatures of decomposition were a mean 219 K from the published ones (42% of the absolute temperature; +162 K with its sign), or 120 K (23%; +40 K) if their carbon can become graphite, against 85 K for guessing their median. Many of the published ones are only upper bounds, and one is disputed. On the old cases, which are no test of the changes, it grew the metal in 19 of the 24 that did (RPBE in 4, and rev-vdW-DF2 in 2 if every adsorbate crowds every other), and wrongly in 3 of the 11 that didn't. It was off by 78 K (16%; +58 K) in 18 lowest reported temperatures of growth, against 47 K for guessing, and by 267 K (50%; +255 K) in 8 of decomposition, or 126 K (24%; +37 K) with graphite, against 86 K. Temperatures outside 50 to 650 °C count as those ends, and without graphite 9 of the 15 precursors didn't decompose below 650 °C. Most of the processes that grew the metal burn the ligands of Ru, Rh or Ir, and none confirms the model's growth from a chloride, or of a silicide or an aluminide. The model also missed our pass mark on published processes for Co, Cu, Ni, Pt, W and four nitrides, with no silicide or aluminide among them. They were listed beforehand, but the model was then changed after runs on closely related cycles, and a few weren't calculated. In rev-vdW-DF2 it grew the metal in 13 of 15 that did (7 if every adsorbate crowds every other, and 4 in RPBE), though two of those were only a Cu precursor's own decomposition. The count stayed at 13 until more of nitrogen's steps were added, which made it 14, but that came after these results had been seen, so the gain is no test. It grew the metal in just 2 of 12 more that had been set aside as poorer tests. It grew a conducting nitride in 2 of 10 that did, and only from 450 °C. Of 28 that gave an oxide, another nitride or nothing, it wrongly grew the conductor in 11 (4 with that crowding), and nothing in 14. With O₂ or O₃ as the only co-reactant, all 12 processes of Co, Cu, Ni and W really gave oxides, but it gave the metal in 7. It was off by a mean 122 K (23% of the absolute temperature; +89 K with its sign) in 11 lowest reported temperatures of growth, most of all on the nitrides, against 79 K for guessing their median. In 11 temperatures of decomposition, many only bounds and none on Cu or Ni, it was off by 264 K (51%; +264 K), or 135 K (26%; +84 K) with graphite, against 66 K. Those figures count as 650 °C the 2 that didn't grow below that, and the 7 that didn't decompose (1 with graphite)."], "members": [{"member": "W(110)", "note": "The precursor's carbon has no sink in the model's main runs, so any that stays shuts the face, and limits the growth by assumption. A lack of deposition by the precursor alone, or a window's upper end, is therefore no sign that it's stable. In the other limit, if its carbon can also become graphite with no barrier, which may be too easy, the precursor alone first goes on depositing at 450 °C in rev-vdW-DF2. Only bare C atoms and chains become graphite, so any other fragments can jam the face, and delay that by over 100 K.", "rev-vdW-DF2": 0.0, "r²SCAN+rVV10": 0.0, "optB88-vdW": 0.0, "RPBE": 0.0}, {"member": "tetragonal WSi₂(112)", "note": "Any metal from the precursor by itself grows at this compound face's rates, though it would soon cover the face, so such growth may be false. The precursor's carbon has no sink in the model's main runs, so any that stays shuts the face, and limits the growth by assumption. A lack of deposition by the precursor alone, or a window's upper end, is therefore no sign that it's stable. In the other limit, if its carbon can also become graphite with no barrier, which may be too easy, the precursor alone first goes on depositing at 600 °C in rev-vdW-DF2. Only bare C atoms and chains become graphite, so any other fragments can jam the face, and delay that by over 100 K. Near or below the simulated amounts of N* and Si*, DFT's layers rebuild the face or react, so their saturation is unsure, and a real face may go on reacting.", "rev-vdW-DF2": 0.0, "r²SCAN+rVV10": 0.0, "optB88-vdW": 0.0, "RPBE": 0.0}], "agreement": {"margin": 25.0, "all methods but RPBE": {"on_each_member's_sign": {"agree": 0, "disagree": 0, "too_close_to_tell": 2}, "on_each_pair's_order": {"agree": 0, "disagree": 0, "too_close_to_tell": 1}}, "all methods": {"on_each_member's_sign": {"agree": 0, "disagree": 0, "too_close_to_tell": 2}, "on_each_pair's_order": {"agree": 0, "disagree": 0, "too_close_to_tell": 1}}, "r²SCAN+rVV10 against rev-vdW-DF2": {"on_each_member's_sign": {"agree": 0, "disagree": 0, "too_close_to_tell": 2}, "on_each_pair's_order": {"agree": 0, "disagree": 0, "too_close_to_tell": 1}, "mean_difference": 0.0, "mean_absolute_difference_as_percent_of_the_mean_size": null, "mean_absolute_difference_in_changes_between_members_as_percent_of_their_mean_size": null}, "optB88-vdW against rev-vdW-DF2": {"on_each_member's_sign": {"agree": 0, "disagree": 0, "too_close_to_tell": 2}, "on_each_pair's_order": {"agree": 0, "disagree": 0, "too_close_to_tell": 1}, "mean_difference": 0.0, "mean_absolute_difference_as_percent_of_the_mean_size": null, "mean_absolute_difference_in_changes_between_members_as_percent_of_their_mean_size": null}, "RPBE against rev-vdW-DF2": {"on_each_member's_sign": {"agree": 0, "disagree": 0, "too_close_to_tell": 2}, "on_each_pair's_order": {"agree": 0, "disagree": 0, "too_close_to_tell": 1}, "mean_difference": 0.0, "mean_absolute_difference_as_percent_of_the_mean_size": null, "mean_absolute_difference_in_changes_between_members_as_percent_of_their_mean_size": null}}}]}